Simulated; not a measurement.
{"material": "I4/m Hf₅Te₄(110) on Pnma Sb₂S₃(100)", "family": "metals on semiconductors and insulators", "design": {"substrate": "Sb2S3", "film": "Hf5Te4", "fit": 1}, "method": "One abrupt interface between two stoichiometric slabs in vacuum, at 0 K, with the film strained to the substrate. Indices are on the axes of each space group's standard setting. Each crystal was relaxed beforehand in r²SCAN+rVV10 in VASP. The learned potential PET-MAD ranked its faces and endings, and with D3 chose the arrangement, and but for magnetic metals and some other magnets set the film's thinning and inner displacements and each slab's far face, which DFT holds as they are. r²SCAN+rVV10 in our DFT code (PAW, 480 eV, dipole correction) relaxed up to 6 Å on each side of the interface, and the same atoms of each slab alone, for up to three pairs of endings. The values are those of the pair with the highest work of separation less the cost of its two cuts, which is the potential's less what the bare slabs gain in DFT. Band edges are those of the unstrained bulk crystals in HSE06, plus any spin–orbit shift from r²SCAN in VASP, lined up by the atoms' potentials in each slab's middle, and followed to the interface along any field there.", "check_against_measurements": {"summary": "The barriers were compared with published measurements on 249 pairs, whatever face was measured and with a pair's two barriers related by its measured gap, and were 0.45 eV off for electrons and 0.53 for holes (root mean square), with the largest misses on wide gaps. Their differences between two substrates under one metal beat predicting none, though for electrons only narrowly without the gaps of over 5 eV, but those between two metals on one substrate didn't: they were 0.44 eV off against 0.38, though 70% of those measured at 0.2 eV or more had the right sign. The works were compared with those of 62 pairs, mostly from liquid drops on ceramics or glass and then raised by 28% (the median by which the solid metals' calculated surface energies exceed their liquids' measured surface tensions), and were 0.76 J/m² too high on average, most of all on nitrides, SiC and diamond, and their differences were worse than predicting none (1.04 against 0.54 J/m²). The dipole is unchecked. Where two metals' barriers were calculated to differ by 0.65 eV or more, the measured difference was typically a third of that, so a ranking of metals is the calculation's, and may not hold in real contacts. The 25 electron barriers that were calculated at 0.6 eV or less, with 1.5 eV or more for holes, were 0.5 eV too low on average. About a fifth of the library was added after this comparison: most of its magnets, ordered alloys and semimetals, every crystal of over 24 atoms, and those with Pr, Nd or a noble gas. Eleven electron barriers with those metals, seven of them Cr's, were then 0.77 eV off, or 0.43 without Cr on BN, which was 2.2 eV too low. Three more were stopped unfinished.", "properties": {"electron barrier": {"bar": "missed, with an error in a change of substrate of 0.63 eV, against a bar of 0.40 and 1.31 for predicting no change", "least_change_taken_as_resolved": "0.65 eV"}, "hole barrier": {"bar": "missed, with an error in a change of substrate of 0.80 eV, against a bar of 0.40 and 1.71 for predicting no change", "least_change_taken_as_resolved": "0.8 eV"}}, "failed": {"a barrier's change between two metals on one substrate": "an error of 0.44 eV, against a bar of 0.40 and 0.38 for predicting no change", "work of separation": "an error in a change of 1.04 J/m², against a bar of 0.45 and 0.54 for predicting no change"}}, "known_limit": "Against measurements of liquid metals on crystals with a gap, this method's works of separation did worse than predicting no change. They are those of ideal, clean faces, and can be many times the measured ones, above all on diamond, SiC and nitrides.", "warnings": ["Nothing tests how far the two crystals would react in time, or whether this interface could be grown. Other faces, endings or oxygen contents can give very different values."], "caution": "Some of these results are doubtful; see the notes after them.", "substrate": {"formula": "Sb2S3", "space_group": "Pnma", "lattice_lengths_A": [11.443, 3.839, 11.22], "face": "(100)", "cells_in_the_ending": 1, "outer_planes_before_relaxing": "S, SbS at 0.8 Å, SbS at 1.9 Å, SbS at 2.8 Å", "on_the_relaxed_bare_face": "each element's outermost atom lies at a depth of 0.0 Å for S and 0.7 Å for Sb", "hse06_gap_eV": 1.78, "r2scan_rvv10_gap_without_spin_orbit_coupling_eV": 1.47, "spin_orbit_coupling_included": true, "bare_ionisation_energy_eV": 5.78, "bare_electron_affinity_eV": 4.0}, "film": {"formula": "Hf5Te4", "space_group": "I4/m", "lattice_lengths_A": [10.664, 10.664, 3.773], "face": "(110)", "cells_in_the_ending": 1, "outer_planes_before_relaxing": "HfTe, Te at 0.8 Å, Hf at 2.1 Å, Hf at 2.5 Å", "on_the_relaxed_bare_face": "each element's outermost atom lies at a depth of 0.0 Å for Te and 0.4 Å for Hf", "note": "The lattice lengths are the unstrained crystal's, and the bare levels the strained film's.", "bare_work_function_eV": 3.51}, "fit": "3 cells of Hf₅Te₄(110) on 2 of Sb₂S₃(100), with [001] along [010], in 86.1 Å² and 134 atoms; the film is strained by +5.0% and −3.9% in the plane and −0.1% along its normal", "values": {"electron_barrier_eV": 0.6, "hole_barrier_eV": 1.18, "work_of_separation_J_per_m2": 0.69, "shortest_distance_across_A": 2.44, "interface_dipole_eV": -1.09}, "standard_errors": {}, "definitions": {"electron_barrier_eV": "The substrate's conduction edge less the Fermi level.", "hole_barrier_eV": "The Fermi level less the substrate's valence edge.", "work_of_separation_J_per_m2": "The energy to part the interface into two relaxed slabs, with the film still strained.", "shortest_distance_across_A": "The shortest distance between an atom of the substrate and one of the film.", "interface_dipole_eV": "How far joining raises the film's levels against the substrate's, from where a common vacuum level puts them."}, "search": ["the learned potential PET-MAD, with D3's dispersion, relaxed 32 placings, and has a work of separation of 0.77 J/m² for this one", "Sb₂S₃ ends, before relaxing and in one cell of its face, in S, SbS at 0.8 Å, SbS at 1.9 Å, SbS at 2.8 Å", "Hf₅Te₄ ends, before relaxing and in one cell of its face, in HfTe, Te at 0.8 Å, Hf at 2.1 Å, Hf at 2.5 Å"], "other_endings": [], "bonding": "shortest distance across 2.44 Å (Hf–S, the film's atom first); contacts within 1.17 times their covalent radii and 0.7 Å of both atoms' shortest: Hf–S 3.5 per nm² at 2.44–2.61 Å, Hf–Sb 1.2 per nm² at 3.17 Å, Te–Sb 1.2 per nm² at 3.23 Å", "structure": {"cell_A": [[3.839, 0.0, 0.0], [0.0, 22.44, 0.0], [0.0, 0.0, 50.4]], "symbols": "S Sb S S Sb Sb S S Sb S S Sb S S Sb Sb S S Sb S S Sb S S Sb Sb S S Sb S S Sb S S Sb Sb S S Sb S S Sb S S Sb Sb S S Sb S S Sb S S Sb Sb S S Sb S S Sb S S Sb Sb S S Sb S S Sb S S Sb Sb S S Sb S Te Hf Te Hf Hf Hf Te Hf Te Te Hf Te Hf Hf Hf Te Hf Te Te Hf Te Hf Hf Hf Te Hf Te Te Hf Te Hf Hf Hf Te Hf Te Te Hf Te Hf Hf Hf Te Hf Te Te Hf Te Hf Hf Hf Te Hf Te", "substrate_atoms": 80, "positions_from_the_learned_potential_A": [[0.95, 2.08, 6.98], [2.87, 0.43, 7.67], [2.87, 4.95, 7.72], [0.96, 9.77, 8.8], [0.95, 3.83, 8.91], [2.87, 7.6, 9.66], [2.87, 1.31, 9.94], [0.95, 6.25, 10.69], [0.95, 10.8, 11.03], [2.87, 9.02, 11.71], [0.96, 3.47, 12.71], [2.88, 5.22, 13.36], [2.88, 0.68, 13.63], [0.96, 6.98, 14.48], [0.96, 1.95, 14.73], [2.88, 9.27, 15.38], [2.88, 4.24, 15.63], [0.96, 10.54, 16.48], [0.96, 6.0, 16.75], [2.88, 7.75, 17.4], [0.96, 2.14, 18.43], [2.88, 0.39, 19.08], [2.88, 4.93, 19.35], [0.96, 9.85, 20.2], [0.96, 3.66, 20.45], [2.88, 7.56, 21.1], [2.88, 1.37, 21.35], [0.96, 6.29, 22.2], [0.96, 10.83, 22.47], [2.88, 9.08, 23.12], [1.09, 3.56, 24.18], [3.1, 5.37, 24.69], [2.96, 0.77, 25.04], [1.1, 7.07, 25.84], [1.05, 1.99, 26.15], [2.96, 9.83, 26.8], [3.03, 4.31, 27.08], [1.04, 10.77, 28.13], [1.11, 5.91, 27.96], [3.11, 7.95, 28.83], [0.95, 13.3, 6.98], [2.87, 11.65, 7.67], [2.87, 16.17, 7.72], [0.96, 20.99, 8.8], [0.95, 15.05, 8.91], [2.87, 18.82, 9.66], [2.87, 12.53, 9.94], [0.95, 17.47, 10.69], [0.95, 22.02, 11.03], [2.87, 20.24, 11.71], [0.96, 14.69, 12.71], [2.88, 16.44, 13.36], [2.88, 11.9, 13.63], [0.96, 18.2, 14.48], [0.96, 13.17, 14.73], [2.88, 20.49, 15.38], [2.88, 15.46, 15.63], [0.96, 21.76, 16.48], [0.96, 17.22, 16.75], [2.88, 18.97, 17.4], [0.96, 13.36, 18.43], [2.88, 11.61, 19.08], [2.88, 16.15, 19.35], [0.96, 21.07, 20.2], [0.96, 14.88, 20.45], [2.88, 18.78, 21.1], [2.88, 12.59, 21.35], [0.96, 17.51, 22.2], [0.96, 22.05, 22.47], [2.88, 20.3, 23.12], [0.87, 14.62, 24.14], [2.74, 16.48, 24.71], [2.84, 11.95, 25.21], [0.84, 18.08, 25.78], [0.9, 13.39, 26.25], [2.78, 20.89, 26.9], [2.77, 15.44, 27.04], [2.76, 0.32, 28.5], [0.8, 17.24, 28.1], [2.72, 18.94, 28.62], [0.16, 16.44, 43.42], [0.73, 21.82, 42.98], [2.59, 19.7, 42.65], [2.12, 17.15, 41.32], [2.66, 22.25, 40.8], [0.65, 19.86, 40.43], [0.2, 17.28, 39.13], [2.03, 15.2, 38.44], [2.59, 20.5, 38.31], [2.1, 16.55, 35.87], [2.66, 21.84, 35.75], [0.67, 19.76, 35.11], [0.23, 17.18, 33.78], [0.76, 22.29, 33.39], [2.6, 19.92, 32.96], [2.15, 17.38, 31.61], [0.18, 15.34, 31.03], [0.71, 20.59, 30.9], [1.44, 8.96, 43.42], [2.01, 14.34, 42.98], [0.03, 12.22, 42.65], [3.4, 9.67, 41.32], [0.1, 14.77, 40.8], [1.93, 12.38, 40.43], [1.48, 9.8, 39.13], [3.31, 7.72, 38.44], [0.03, 13.02, 38.31], [3.38, 9.07, 35.87], [0.1, 14.36, 35.75], [1.96, 12.3, 34.98], [1.46, 9.67, 33.75], [2.06, 14.83, 33.31], [0.06, 12.46, 32.78], [3.36, 9.84, 31.58], [1.28, 7.72, 30.67], [2.04, 13.2, 30.69], [2.72, 1.48, 43.42], [3.29, 6.86, 42.98], [1.31, 4.74, 42.65], [0.84, 2.19, 41.32], [1.38, 7.29, 40.8], [3.21, 4.9, 40.43], [2.76, 2.32, 39.13], [0.75, 0.24, 38.44], [1.31, 5.54, 38.31], [0.82, 1.59, 35.87], [1.38, 6.88, 35.75], [3.19, 4.8, 35.13], [2.76, 2.22, 33.78], [3.27, 7.32, 33.32], [1.24, 4.9, 33.0], [0.84, 2.34, 31.57], [2.69, 0.26, 30.92], [3.14, 5.49, 30.94]], "relaxed_positions_A": [[0.95, 2.08, 6.98], [2.87, 0.43, 7.67], [2.87, 4.95, 7.72], [0.96, 9.77, 8.8], [0.95, 3.83, 8.91], [2.87, 7.6, 9.66], [2.87, 1.31, 9.94], [0.95, 6.25, 10.69], [0.95, 10.8, 11.03], [2.87, 9.02, 11.71], [0.96, 3.47, 12.71], [2.88, 5.22, 13.36], [2.88, 0.68, 13.63], [0.96, 6.98, 14.48], [0.96, 1.95, 14.73], [2.88, 9.27, 15.38], [2.88, 4.24, 15.63], [0.96, 10.54, 16.48], [0.96, 6.0, 16.75], [2.88, 7.75, 17.4], [0.96, 2.14, 18.43], [2.88, 0.39, 19.08], [2.88, 4.93, 19.35], [0.96, 9.85, 20.2], [0.96, 3.66, 20.45], [2.88, 7.56, 21.1], [2.88, 1.37, 21.35], [0.96, 6.29, 22.2], [0.96, 10.83, 22.47], [2.88, 9.08, 23.12], [0.84, 3.5, 24.07], [2.57, 5.3, 24.83], [2.71, 0.66, 25.01], [1.02, 7.04, 26.03], [0.92, 2.15, 26.16], [3.06, 9.86, 26.77], [2.65, 3.97, 26.96], [1.17, 10.85, 28.09], [0.69, 5.99, 28.23], [3.34, 8.1, 29.03], [0.95, 13.3, 6.98], [2.87, 11.65, 7.67], [2.87, 16.17, 7.72], [0.96, 20.99, 8.8], [0.95, 15.05, 8.91], [2.87, 18.82, 9.66], [2.87, 12.53, 9.94], [0.95, 17.47, 10.69], [0.95, 22.02, 11.03], [2.87, 20.24, 11.71], [0.96, 14.69, 12.71], [2.88, 16.44, 13.36], [2.88, 11.9, 13.63], [0.96, 18.2, 14.48], [0.96, 13.17, 14.73], [2.88, 20.49, 15.38], [2.88, 15.46, 15.63], [0.96, 21.76, 16.48], [0.96, 17.22, 16.75], [2.88, 18.97, 17.4], [0.96, 13.36, 18.43], [2.88, 11.61, 19.08], [2.88, 16.15, 19.35], [0.96, 21.07, 20.2], [0.96, 14.88, 20.45], [2.88, 18.78, 21.1], [2.88, 12.59, 21.35], [0.96, 17.51, 22.2], [0.96, 22.05, 22.47], [2.88, 20.3, 23.12], [0.93, 14.61, 24.03], [2.76, 16.47, 24.71], [2.89, 11.88, 25.11], [0.91, 18.06, 25.8], [0.97, 13.39, 26.15], [2.72, 21.28, 26.82], [2.83, 15.33, 26.94], [2.72, 0.57, 28.57], [0.87, 17.28, 28.14], [2.8, 18.87, 28.65], [0.23, 16.42, 43.59], [0.8, 21.8, 43.14], [2.65, 19.68, 42.82], [2.19, 17.13, 41.49], [2.73, 22.22, 40.97], [0.72, 19.84, 40.59], [0.27, 17.26, 39.29], [2.09, 15.18, 38.6], [2.66, 20.48, 38.47], [2.17, 16.53, 36.04], [2.73, 21.82, 35.91], [0.73, 19.74, 35.24], [0.31, 17.18, 33.93], [0.82, 22.28, 33.52], [2.63, 19.87, 33.09], [2.21, 17.35, 31.76], [0.24, 15.3, 31.26], [0.76, 20.56, 30.99], [1.5, 8.94, 43.59], [2.08, 14.32, 43.14], [0.1, 12.2, 42.82], [3.47, 9.65, 41.49], [0.17, 14.74, 40.97], [2.0, 12.36, 40.59], [1.55, 9.78, 39.29], [3.37, 7.7, 38.6], [0.1, 13.0, 38.47], [3.45, 9.05, 36.04], [0.17, 14.34, 35.91], [2.03, 12.27, 35.16], [1.54, 9.65, 33.92], [2.13, 14.81, 33.5], [0.11, 12.4, 32.98], [3.45, 9.82, 31.75], [1.41, 7.76, 30.76], [2.09, 13.17, 30.87], [2.78, 1.46, 43.59], [3.36, 6.84, 43.14], [1.37, 4.72, 42.82], [0.91, 2.17, 41.49], [1.45, 7.26, 40.97], [3.28, 4.88, 40.59], [2.83, 2.3, 39.29], [0.81, 0.22, 38.6], [1.38, 5.52, 38.47], [0.89, 1.57, 36.04], [1.45, 6.86, 35.91], [3.26, 4.76, 35.3], [2.84, 2.2, 33.91], [3.36, 7.3, 33.51], [1.31, 4.85, 33.17], [0.9, 2.31, 31.7], [2.75, 0.27, 31.0], [3.21, 5.5, 31.14]], "largest_force_eV_per_A": 0.066}, "notes_on_the_results": {"warnings": ["The joined cell has rearranged, moving an atom of S in Sb₂S₃ by 2.3 Å, and another search could end elsewhere.", "The crystals have begun to react or mix, and the values include that. These atoms have lost at least half of their shortest bonds to their own crystal, and are bonded to the other: 1 S of Sb₂S₃ (from Sb to Hf)."]}, "run_times": ["structure search with the learned potential PET-MAD and D3 (134 atoms): 208 s on 16 vCPUs (AMD EPYC).", "r²SCAN+rVV10 potentials and edges of a bulk crystal in our DFT code (20 atoms): 6 s on 16 vCPUs (AMD EPYC).", "HSE06 band edges of a bulk crystal in our DFT code (20 atoms): 18 s on 16 vCPUs (AMD EPYC).", "r²SCAN+rVV10 relaxation of a slab in our DFT code, 3 runs (54 to 134 atoms): 154 to 3,676 s each on 16 vCPUs (Intel Xeon).", "r²SCAN+rVV10 single point of a slab in our DFT code, 3 runs (54 to 134 atoms): 112 to 702 s each on 16 vCPUs (Intel Xeon)."]}